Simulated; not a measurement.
{"material": "amorphous Ge₂₇Si₁₇As₁₃Te₄₃", "family": "chalcogenide glasses", "design": {"Ge": 27, "As": 13, "Sb": 0, "Si": 17, "Ga": 0, "chalcogens": {"Te": 100}}, "nominal_atomic_percent": {"Ge": 27, "Si": 17, "As": 13, "Te": 43.0}, "method": "One small cell of this glass, which a learned potential quenched from the melt. r²SCAN-D3 in the DFT code relaxed the atoms without spin, in a cell whose volume the potential had set, and HSE06 was run on the result. A gap lies between a cell's highest filled and lowest empty levels at Γ. The gap without tail states leaves about four orbitals per hundred atoms out of each band. The formation energy is from the elements' crystals, with no correction. The quench is many orders of magnitude faster than any real melt's, and the glass has no hydrogen or pores, so a deposited film may be denser or lighter. This composition may crystallise or unmix when it is really melted. In tests r²SCAN-D3 lowered the potential's resting cells by 20 to 75 meV/atom, so the potential's structures are approximate.", "check_against_measurements": "None of these values has been checked against measurements.", "atoms_in_the_cell": {"As": 10, "Ge": 21, "Si": 13, "Te": 33}, "shows_crystalline_order": false, "formation_energy_ev_per_atom": 0.051, "r2scan_gap_ev": 0.849, "r2scan_gap_without_tail_states_ev": 1.345, "hse06_gap_ev": 1.163, "hse06_gap_without_tail_states_ev": 1.684, "relaxation": {"converged": true, "steps": 8, "energy_change_ev": -2.171, "largest_force_left_ev_per_angstrom": 0.039}, "structure_from_the_learned_potential": {"cubic_cell_side_angstrom": 13.361, "positions_angstrom": {"As": [[7.993, 9.511, 5.65], [4.771, 11.299, 5.556], [3.429, 8.951, 8.553], [8.897, 1.25, 8.39], [5.624, 13.072, 11.097], [4.366, 8.077, 6.375], [5.913, 6.466, 13.056], [6.537, 8.676, 7.489], [5.9, 7.103, 10.672], [9.803, 8.002, 6.461]], "Ge": [[12.265, 6.531, 1.719], [3.81, 5.702, 6.87], [4.288, 11.218, 7.997], [11.374, 4.595, 4.467], [13.087, 7.284, 11.119], [9.026, 3.221, 6.914], [1.597, 12.477, 10.645], [9.667, 6.505, 4.468], [8.299, 3.641, 11.985], [2.775, 0.084, 1.239], [10.162, 13.296, 1.543], [11.642, 11.373, 6.853], [3.406, 6.784, 0.294], [5.923, 9.942, 1.509], [0.298, 0.272, 0.545], [1.07, 3.676, 11.131], [11.779, 1.21, 5.141], [3.522, 12.376, 12.287], [11.583, 4.376, 0.59], [1.75, 5.746, 8.22], [12.604, 10.042, 2.566]], "Si": [[6.062, 11.185, 9.7], [5.902, 9.447, 11.304], [7.136, 12.491, 12.849], [2.427, 11.689, 4.846], [5.984, 4.095, 12.819], [3.463, 2.382, 0.651], [9.008, 11.318, 6.876], [1.178, 9.517, 8.138], [7.362, 4.935, 6.812], [8.128, 0.115, 6.429], [8.107, 6.915, 7.766], [0.939, 11.353, 6.691], [2.338, 5.392, 3.308]], "Te": [[11.995, 11.536, 0.347], [2.009, 10.361, 2.75], [3.991, 7.211, 2.922], [5.454, 4.269, 8.298], [0.09, 10.343, 10.3], [9.079, 1.729, 4.62], [12.069, 1.948, 1.872], [8.616, 11.066, 9.396], [11.451, 0.546, 7.89], [5.638, 0.37, 6.006], [9.018, 0.783, 12.443], [7.187, 5.599, 4.4], [8.482, 6.692, 10.27], [1.106, 3.279, 8.469], [9.025, 4.467, 1.036], [10.129, 7.994, 2.334], [0.126, 6.389, 4.118], [2.286, 6.41, 10.701], [13.191, 7.453, 7.62], [11.401, 11.994, 4.265], [1.717, 4.229, 1.094], [11.816, 4.693, 11.313], [6.037, 12.64, 1.756], [0.488, 8.032, 0.303], [2.195, 0.675, 3.923], [2.244, 13.098, 8.111], [5.609, 3.12, 1.774], [11.24, 4.537, 7.122], [4.109, 2.883, 11.567], [13.24, 0.996, 11.383], [3.319, 3.899, 5.031], [3.858, 9.739, 12.848], [7.916, 10.0, 12.855]]}}, "structure_relaxed_by_dft": {"cubic_cell_side_angstrom": 13.361, "positions_angstrom": {"As": [[7.873, 9.423, 5.451], [4.891, 11.483, 5.547], [3.458, 9.003, 8.522], [8.863, 1.205, 8.425], [5.847, 13.071, 11.026], [4.309, 8.156, 6.311], [5.848, 6.212, 13.004], [6.496, 8.663, 7.363], [5.813, 6.945, 10.633], [9.747, 8.007, 6.386]], "Ge": [[11.956, 6.632, 1.608], [3.758, 5.82, 6.855], [4.479, 11.173, 7.964], [11.41, 4.507, 4.504], [13.078, 7.367, 11.016], [9.055, 3.172, 6.92], [1.865, 12.416, 10.689], [9.682, 6.406, 4.48], [8.245, 3.359, 11.775], [2.771, 0.071, 1.721], [10.145, 0.253, 1.457], [11.197, 11.178, 6.869], [3.465, 6.854, 0.312], [6.196, 9.809, 1.468], [0.524, 0.437, 0.484], [1.135, 3.777, 11.212], [11.826, 1.081, 5.17], [3.78, 12.615, 12.417], [11.432, 4.441, 0.437], [1.864, 5.852, 8.384], [12.704, 10.185, 2.772]], "Si": [[6.146, 11.132, 9.729], [5.897, 9.298, 11.21], [7.355, 12.436, 12.739], [2.456, 11.798, 5.035], [5.982, 3.81, 12.821], [3.355, 2.395, 1.019], [8.72, 11.304, 6.678], [1.241, 9.683, 8.061], [7.368, 4.893, 6.731], [7.953, 0.161, 6.444], [8.098, 6.885, 7.695], [0.861, 11.656, 6.783], [2.141, 5.639, 3.329]], "Te": [[12.148, 11.773, 0.58], [2.057, 10.251, 3.099], [4.112, 7.09, 2.972], [5.352, 4.08, 7.991], [0.257, 10.316, 10.348], [9.136, 1.699, 4.661], [12.21, 2.136, 1.677], [8.598, 10.937, 9.192], [11.343, 0.42, 7.889], [5.51, 0.671, 6.036], [9.338, 0.543, 12.196], [7.199, 5.515, 4.31], [8.422, 6.576, 10.204], [1.335, 3.338, 8.538], [8.909, 4.19, 0.852], [9.778, 7.892, 2.304], [13.133, 6.622, 4.008], [2.287, 6.471, 10.887], [13.326, 7.509, 7.534], [11.148, 11.896, 4.261], [1.763, 4.493, 1.078], [11.81, 4.742, 11.239], [6.561, 12.487, 1.765], [0.077, 8.173, 0.251], [2.012, 0.813, 4.255], [2.541, 13.071, 8.196], [5.62, 3.081, 1.886], [11.292, 4.429, 7.198], [3.868, 2.624, 11.876], [0.088, 0.935, 11.262], [2.776, 4.061, 5.151], [4.044, 9.825, 12.912], [7.992, 9.885, 12.663]]}}, "run_times": ["a learned potential's quench at 0.5 K/ps in LAMMPS, 4 melts to a run, 4 runs (400 atoms): 4,410 to 7,422 s each on 4 vCPUs (AMD EPYC, Intel Xeon).", "a learned potential's quench of 6 small cells in LAMMPS (81 atoms): 242 s on 4 vCPUs (AMD EPYC).", "r²SCAN-D3 relaxation, 6 runs (77 to 81 atoms): 71 to 289 s each on 16 vCPUs (AMD EPYC, Intel Xeon).", "r²SCAN-D3 single point, 6 runs (77 to 81 atoms): 9 to 25 s each on 16 vCPUs (AMD EPYC, Intel Xeon).", "HSE06 single point, 6 runs (77 to 81 atoms): 24 to 39 s each on 16 vCPUs (AMD EPYC, Intel Xeon)."]}